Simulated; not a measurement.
{"property": "segregation of a dopant, solute or vacancy to a planar fault", "host": "SiC", "host_structure": "zinc-blende", "fault": "coherent twin boundary on (1 1 1)", "guest": "Al on a site of Si, at a charge of −1", "series": ["Guests on sites of Si at the coherent twin boundary on (1 1 1) in zinc-blende SiC"], "definition": "A segregation energy is that of the cell with the guest at a site, less that with it at the reference, 8.5 Å from the fault's middle. A negative one means that the fault binds the guest. The twin is a rotated one, which keeps the crystal's polarity. The cell has a uniform background of opposite charge, and no free carriers. The record is for this charge alone, which needn't be the stable one. The fault is polar: in r²SCAN an electron's potential energy steps by +0.128 eV across it, as the height rises towards the cation face. So a negative guest lies 0.128 eV higher anywhere above the fault, until free carriers screen the step. Its energies are shifted to count from the crystal on the other side, with the repeated cell's own field taken out. Every method takes r²SCAN's step, so they agree more than they otherwise would.", "method": "r²SCAN, with plane waves and PAW, in a fixed periodic cell of 336 sites, in which the faults lie 18 Å apart and the guest 10.7 Å from its images. The learned potential PET-MAD, which knows no charge, relaxed 24 starts, with the guest or its neighbours pushed off each site. r²SCAN relaxed every atom, from each ideal site, shaken and without symmetry. The plane waves faded out smoothly about a cutoff of 390 eV, with Gaussian smearing of 0.01 eV, and energies are taken to zero width. The k-mesh was 2×2×1, shifted off Γ. The DFT code's search for lower electronic states ran on each final structure, and included magnetic ones. HSE06 and PBEsol repeated the main sites as single points on r²SCAN's structures, at 390 and 390 eV. The structures were scaled by 1.000 for PBEsol, which brings the pure host to that functional's own volume. There is no spin–orbit coupling, and no vibration or temperature. Neighbours are listed out to 2.30 Å, or to 1.22 times the nearest one's distance if that is more.", "known_errors": "No segregation energy has been checked against a measurement. Wider or longer cells moved ten guests' energies by 0.003 eV (3%) on average, and at most by 0.019. A search with about three times the starts, and harder shakes, changed one of 32 cases drawn at random by over 0.01 eV: an interstitial H, by 0.08. None of those guests had a lone pair.", "segregation_energy_on_the_site_nearest_the_fault's_middle_eV": {"r2SCAN": -0.011, "HSE06": -0.014, "PBEsol": -0.013}, "agreement": "The methods agree on the sign. They span 0.003, or 24% of their mean size.", "sites": [{"height_ang": -0.95, "segregation_energy_eV": {"r2SCAN": -0.011, "HSE06": -0.014, "PBEsol": -0.013}, "r2SCAN": {"without_the_guest": {"stacking": "hexagonal", "neighbours_ang": "3 C at 1.888, 1 C at 1.893", "bader_charge_e": 2.88}, "neighbours_ang": "3 C at 1.975, 1 C at 1.982", "move_off_the_site_ang": 0.0, "bader_charge_e": 2.4, "gap_on_a_mesh_that_misses_the_band_edges_eV": 1.82}}, {"height_ang": 1.57, "segregation_energy_eV": {"r2SCAN": 0.065, "HSE06": 0.067, "PBEsol": 0.07}, "r2SCAN": {"without_the_guest": {"stacking": "cubic", "neighbours_ang": "4 C at 1.885", "bader_charge_e": 2.9}, "neighbours_ang": "3 C at 1.976, 1 C at 1.982", "move_off_the_site_ang": 0.01, "bader_charge_e": 2.41, "gap_on_a_mesh_that_misses_the_band_edges_eV": 1.81}}, {"height_ang": -3.47, "segregation_energy_eV": {"r2SCAN": -0.008}, "r2SCAN": {"without_the_guest": {"stacking": "cubic", "neighbours_ang": "4 C at 1.886", "bader_charge_e": 2.89}, "neighbours_ang": "3 C at 1.973, 1 C at 1.980", "move_off_the_site_ang": 0.0, "bader_charge_e": 2.4, "gap_on_a_mesh_that_misses_the_band_edges_eV": 1.8}}, {"height_ang": 4.09, "segregation_energy_eV": {"r2SCAN": 0.125}, "r2SCAN": {"without_the_guest": {"stacking": "cubic", "neighbours_ang": "4 C at 1.886", "bader_charge_e": 2.89}, "neighbours_ang": "3 C at 1.974, 1 C at 1.979", "move_off_the_site_ang": 0.0, "bader_charge_e": 2.4, "gap_on_a_mesh_that_misses_the_band_edges_eV": 1.76}}, {"height_ang": 6.6, "segregation_energy_eV": {"r2SCAN": 0.128}, "r2SCAN": {"without_the_guest": {"stacking": "cubic", "neighbours_ang": "4 C at 1.886", "bader_charge_e": 2.89}, "neighbours_ang": "3 C at 1.974, 1 C at 1.980", "move_off_the_site_ang": 0.0, "bader_charge_e": 2.4, "gap_on_a_mesh_that_misses_the_band_edges_eV": 1.73}}, {"height_ang": -8.5, "role": "the reference", "stands_at_eV": 0.0, "r2SCAN": {"without_the_guest": {"stacking": "cubic", "neighbours_ang": "4 C at 1.886", "bader_charge_e": 2.89}, "neighbours_ang": "3 C at 1.973, 1 C at 1.980", "move_off_the_site_ang": 0.0, "bader_charge_e": 2.4, "gap_on_a_mesh_that_misses_the_band_edges_eV": 1.73}}], "clean_fault_r2SCAN": {"energy_mJ_per_m2": -2.4, "expansion_along_the_normal_ang": 0.007, "volume_for_each_site_ang3": 10.34}, "perfect_crystal_r2SCAN": {"space_group": "F-43m (216)", "unstrained_cell_to_which_the_indices_refer": {"a_ang": 4.356, "b_ang": 4.356, "c_ang": 4.356, "alpha": 90.0, "beta": 90.0, "gamma": 90.0}, "bulk_modulus_at_fixed_shape_and_sites_GPa": 227, "unstrained_gap_eV": 1.72}, "structures_r2SCAN": {"about": "The atoms are those nearest the guest, in Å from it, with z along the fault's normal.", "cell_ang": [[9.241, -5.336, 0.0], [0.0, 10.671, 0.0], [0.0, 0.0, 35.227]], "at_a_height_of_-0.95_ang": ["Al 0.000 0.000 0.000", "C 1.612 0.931 -0.663", "C 0.000 -1.861 -0.663", "C -1.612 0.930 -0.663", "C 0.000 0.000 1.982", "Si 1.529 0.883 2.523", "Si 0.000 -1.765 2.523", "Si -1.529 0.883 2.522", "Si 1.554 2.659 -0.013", "Si 3.080 0.016 -0.013", "Si -1.526 -2.675 -0.013", "Si 1.526 -2.675 -0.013", "Si -3.080 0.016 -0.013", "Si -1.554 2.659 -0.013", "Si 1.551 0.895 -2.508", "Si 0.000 -1.791 -2.508", "Si -1.551 0.895 -2.508"], "at_the_reference": ["Al 0.000 0.000 0.000", "C 1.611 0.930 -0.657", "C -1.611 0.930 -0.657", "C 0.000 -1.861 -0.657", "C 0.000 0.000 1.980", "Si 1.552 0.896 -2.503", "Si -1.529 -0.883 2.522", "Si 1.529 -0.883 2.522", "Si 0.000 -1.791 -2.503", "Si 0.000 1.765 2.522", "Si -1.551 0.896 -2.503", "Si 1.552 2.660 -0.011", "Si 3.079 0.015 -0.011", "Si -1.527 -2.674 -0.011", "Si 1.527 -2.674 -0.011", "Si -3.079 0.015 -0.011", "Si -1.552 2.659 -0.011"]}, "run_times": ["r²SCAN relaxation of the perfect crystal, in the DFT code (2 atoms): 8 s on 8 vCPUs (AMD EPYC).", "r²SCAN relaxation of a fault, with single points of it and of the perfect crystal, in the DFT code, 2 runs (28 to 56 atoms): 40 to 128 s each on 16 vCPUs (AMD EPYC).", "a search of a guest's sites and forms on the learned potential PET-MAD (336 atoms): 156 s on 16 vCPUs (AMD EPYC).", "r²SCAN runs of the wide cell without a guest, in the DFT code, 2 runs (336 atoms): 33 to 84 s each on 16 vCPUs (AMD EPYC, AMD EPYC 9755).", "r²SCAN relaxation and single point of a guest at one site, in the DFT code, 6 runs (336 atoms): 247 to 559 s each on 16 vCPUs (AMD EPYC, Intel Xeon).", "HSE06 single points on r²SCAN's structures, in the DFT code (336 atoms): 2,486 s on 32 vCPUs (AMD EPYC 9755).", "PBEsol search for the perfect crystal's volume, in the DFT code (2 atoms): 3 s on 8 vCPUs (AMD EPYC).", "PBEsol single points on r²SCAN's structures, in the DFT code, 3 runs (336 atoms): 156 to 186 s each on 16 vCPUs (Intel Xeon 6975P-C)."]}